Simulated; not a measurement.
{"material": "Ia-3 Gd₂O₃(110) on F-43m InAs(110)", "family": "junctions of semiconductors and insulators", "design": {"substrate": "InAs", "film": "Gd2O3", "fit": 1}, "method": "One abrupt interface between two stoichiometric slabs in vacuum, at 0 K, with the film strained to the substrate. Indices are on the axes of each space group's standard setting. Each crystal was relaxed beforehand in r²SCAN+rVV10 in VASP. The learned potential PET-MAD ranked its faces and endings, and with D3 chose the arrangement, and but for magnetic metals and some other magnets set the film's thinning and inner displacements and each slab's far face, which DFT holds as they are. r²SCAN+rVV10 in our DFT code (PAW, 480 eV, dipole correction) relaxed up to 6 Å on each side of the interface, and the same atoms of each slab alone, for up to three pairs of endings. The values are those of the pair with the highest work of separation less the cost of its two cuts, which is the potential's less what the bare slabs gain in DFT. Band edges are those of the unstrained bulk crystals in HSE06, plus any spin–orbit shift from r²SCAN in VASP, lined up by the atoms' potentials in each slab's middle, and followed to the interface along any field there.", "check_against_measurements": {"summary": "The valence offsets were compared with published measurements on 103 pairs, whatever face was measured, and the conduction offsets on 40, many of them derived from measured gaps. They were 0.91 and 0.93 eV off (root mean square). Half of the valence offsets were within 0.38 eV, but 19 missed by over 1 eV, and the worst by 3.9 eV. Sorted afterwards, those with a face that is said to be made neutral by a partly filled plane, or with a warning of a field, did no better than predicting no change, and those with a gap of over 6 eV were about 1.2 eV off. The work and the dipole are unchecked. About a fifth of the library was added after this comparison: most of its magnets, ordered alloys and semimetals, every crystal of over 24 atoms, and those with Pr, Nd or a noble gas.", "properties": {"valence offset": {"bar": "missed, with a mean error in a change of 0.92 eV, against a bar of 0.35 and 1.76 for predicting no change", "least_change_taken_as_resolved": "0.95 eV"}, "conduction offset": {"bar": "missed, with a mean error in a change of 0.70 eV, against a bar of 0.35 and 1.42 for predicting no change", "least_change_taken_as_resolved": "0.95 eV"}}}, "known_limit": "Where our DFT code holds a lanthanide's 4f shell in the core, it uses pslibrary's PAW files with an added f projector. That projector was set by agreement with VASP, so a repeat in VASP isn't wholly independent. Our DFT code often warns that a k-mesh, which is shifted off Γ, lacks the crystal's symmetry. For 107 bulk crystals with that warning, the HSE06 gaps were within 0.1 eV of VASP's. Its effect on the slabs is untested.", "warnings": ["The 4f electrons of Gd are held in the core, as for a trivalent atom, by pslibrary's PAW files with an added f projector that was set by agreement with VASP.", "Only those faces of Gd₂O₃ that have small cells were tried, so it may have one of lower energy.", "Nothing tests how far the two crystals would react in time, or whether this interface could be grown. Other faces, endings or oxygen contents can give very different values."], "caution": "Some of these results are doubtful; see the notes after them.", "substrate": {"formula": "InAs", "space_group": "F-43m", "lattice_lengths_A": [6.088, 6.088, 6.088], "face": "(110)", "cells_in_the_ending": 1, "outer_planes_before_relaxing": "InAs, InAs at 2.2 Å", "on_the_relaxed_bare_face": "each element's outermost atom lies at a depth of 0.0 Å for As and 0.7 Å for In", "hse06_gap_eV": 0.29, "r2scan_rvv10_gap_without_spin_orbit_coupling_eV": 0.12, "spin_orbit_coupling_included": true, "bare_ionisation_energy_eV": 5.13, "bare_electron_affinity_eV": 4.84}, "film": {"formula": "Gd2O3", "space_group": "Ia-3", "lattice_lengths_A": [10.717, 10.717, 10.717], "face": "(110)", "cells_in_the_ending": 1, "outer_planes_before_relaxing": "Gd₃O₃, GdO₃ at 0.4 Å, GdO₃ at 1.9 Å, Gd₃O₂ at 2.2 Å", "on_the_relaxed_bare_face": "each element's outermost atom lies at a depth of 0.0 Å for Gd and 0.0 Å for O", "note": "The lattice lengths are the unstrained crystal's, and the bare levels the strained film's.", "hse06_gap_eV": 5.39, "r2scan_rvv10_gap_without_spin_orbit_coupling_eV": 4.34, "spin_orbit_coupling_included": true, "bare_ionisation_energy_eV": 5.66, "bare_electron_affinity_eV": 0.26}, "fit": "2 cells of Gd₂O₃(110) on 6 of InAs(110), with [001] along [1-1-1], in 157.2 Å² and 332 atoms; the film is strained by −1.6% and −1.6% in the plane and +1.4% along its normal", "values": {"valence_offset_eV": -2.11, "conduction_offset_eV": 2.99, "work_of_separation_J_per_m2": 0.65, "shortest_distance_across_A": 2.13, "interface_dipole_eV": -1.58, "alignment": "straddling (type I), with the lower conduction edge in InAs and the higher valence edge in InAs"}, "standard_errors": {"valence_offset_eV": 0.08, "conduction_offset_eV": 0.08, "interface_dipole_eV": 0.03, "shortest_distance_across_A": 0.01}, "definitions": {"valence_offset_eV": "The film's valence edge less the substrate's.", "conduction_offset_eV": "The film's conduction edge less the substrate's.", "work_of_separation_J_per_m2": "The energy to part the interface into two relaxed slabs, with the film still strained.", "shortest_distance_across_A": "The shortest distance between an atom of the substrate and one of the film.", "interface_dipole_eV": "How far joining raises the film's levels against the substrate's, from where a common vacuum level puts them.", "standard_errors": "Rough allowances for tied endings, a field in a slab, charge in r²SCAN's bands or a semimetal's gap on the k-mesh. They aren't statistical, and leave out the method's own error."}, "search": ["the learned potential PET-MAD, with D3's dispersion, relaxed 64 placings of 2 pairs of endings, and has a work of separation of 0.69 J/m² for this one", "InAs ends, before relaxing and in one cell of its face, in InAs, InAs at 2.2 Å", "Gd₂O₃ ends, before relaxing and in one cell of its face, in Gd₃O₃, GdO₃ at 0.4 Å, GdO₃ at 1.9 Å, Gd₃O₂ at 2.2 Å", "the potential has no spin, and was given Y in place of Gd"], "other_endings": ["in the same DFT with Gd₂O₃ ending in GdO₃, Gd₃O₂ at 0.4 Å, O at 0.6 Å, Gd₃O₃ at 2.1 Å, which ranks 0.01 J/m² behind: valence offset −2.26 eV, conduction offset +2.84 eV, dipole −1.51 eV and work of separation 0.64 J/m², with a bare ionisation energy of 5.88 eV for Gd₂O₃ and O–In nearest across (its joined cell's furthest atom, of In, moved 0.86 Å)", "another pair of endings ties with the first, in this ranking or in the potential's alone, so its values could have come first"], "bonding": "shortest distance across 2.13 Å (O–In, the film's atom first); contacts within 1.17 times their covalent radii and 0.7 Å of both atoms' shortest: O–In 1.9 per nm² at 2.13–2.20 Å, Gd–As 5.1 per nm² at 2.94–3.59 Å, Gd–In 1.3 per nm² at 3.32–3.60 Å", "structure": {"cell_A": [[8.609, 6.088, 0.0], [-8.609, 12.175, 0.0], [0.0, 0.0, 56.0]], "symbols": "In As In As In As In As In As In As In As In As In As In As In As In As In As In As In As In As In As In As In As In As In As In As In As In As In As In As In As In As In As In As In As In As In As In As In As In As In As In As In As In As In As In As In As In As In As In As In As In As In As In As In As In As In As In As In As In As In As In As In As In As In As In As In As In As In As In As O Gd O O Gd Gd O O Gd O Gd O O O Gd Gd O O O Gd O Gd O O Gd Gd O O Gd O Gd O O O Gd Gd O O O Gd O Gd O O Gd Gd O O Gd O Gd O O O Gd Gd O O O Gd O Gd O O Gd Gd O O Gd O Gd O O O Gd Gd O O O Gd O Gd O O Gd Gd O O Gd O Gd O O O Gd Gd O O O Gd O Gd O O Gd Gd O O Gd O Gd O O O Gd Gd O O O Gd O Gd O O Gd Gd O O Gd O Gd O O O Gd Gd O O O Gd O Gd O O Gd Gd O O Gd O Gd O O O Gd Gd O O O Gd O Gd O O Gd Gd O O Gd O Gd O O O Gd Gd O O O Gd O Gd O O Gd Gd O O Gd O Gd O O O Gd Gd O O O Gd", "substrate_atoms": 132, "positions_from_the_learned_potential_A": [[-4.3, 6.52, 7.92], [-2.15, 7.81, 7.18], [-2.14, 9.12, 9.49], [-4.3, 10.64, 9.62], [-4.3, 6.11, 11.77], [-2.15, 7.64, 11.71], [-2.15, 9.13, 13.89], [-4.3, 10.65, 13.89], [-0.0, 12.18, 16.04], [-2.15, 7.61, 16.04], [-2.15, 9.13, 18.19], [-0.0, 10.65, 18.19], [4.3, 12.18, 20.34], [-2.15, 7.61, 20.34], [-2.15, 9.13, 22.5], [-4.3, 10.65, 22.5], [4.28, 12.16, 24.69], [-2.16, 7.58, 24.64], [-2.21, 9.08, 26.8], [-4.28, 10.66, 26.83], [-4.37, 6.28, 29.11], [-2.14, 7.7, 29.09], [-4.3, 12.61, 7.92], [-2.15, 13.9, 7.18], [-2.14, 15.21, 9.49], [4.31, 4.55, 9.62], [-4.3, 12.2, 11.77], [-2.15, 13.73, 11.71], [-2.15, 15.22, 13.89], [4.3, 4.57, 13.89], [-0.0, 18.26, 16.04], [-2.15, 13.7, 16.04], [-2.15, 15.22, 18.19], [-0.0, 16.74, 18.19], [-4.3, 12.18, 20.34], [-2.15, 13.7, 20.34], [-2.15, 15.22, 22.5], [4.3, 4.57, 22.5], [-4.28, 12.17, 24.65], [-2.14, 13.7, 24.63], [-2.14, 15.29, 26.73], [4.19, 4.43, 26.62], [-4.13, 12.29, 28.89], [-2.16, 14.04, 29.0], [0.0, 0.43, 7.92], [2.16, 1.72, 7.18], [2.16, 3.03, 9.49], [0.01, 4.55, 9.62], [0.0, 0.02, 11.77], [2.16, 1.55, 11.71], [2.15, 3.04, 13.89], [0.0, 4.57, 13.89], [4.3, 6.09, 16.04], [-6.46, 13.7, 16.04], [2.15, 3.04, 18.19], [4.3, 4.57, 18.19], [0.0, 0.0, 20.34], [-6.46, 13.7, 20.34], [2.15, 3.04, 22.5], [0.0, 4.57, 22.5], [8.57, 6.06, 24.69], [-6.47, 13.63, 24.59], [2.13, 2.79, 26.82], [0.03, 4.46, 26.66], [-0.04, 0.1, 29.14], [2.15, 1.57, 29.11], [0.0, 6.52, 7.92], [2.16, 7.81, 7.18], [2.16, 9.12, 9.49], [0.01, 10.64, 9.62], [0.0, 6.11, 11.77], [2.16, 7.64, 11.71], [2.15, 9.13, 13.89], [-0.0, 10.65, 13.89], [4.3, 12.18, 16.04], [2.15, 7.61, 16.04], [2.15, 9.13, 18.19], [4.3, 10.65, 18.19], [0.0, 6.09, 20.34], [2.15, 7.61, 20.34], [2.15, 9.13, 22.5], [-0.0, 10.65, 22.5], [0.02, 6.12, 24.58], [2.14, 7.68, 24.7], [2.18, 9.17, 26.91], [-0.04, 10.6, 26.78], [0.05, 6.48, 28.24], [2.16, 7.72, 29.17], [0.0, 12.61, 7.92], [2.16, 13.9, 7.18], [-6.45, 9.12, 9.49], [0.01, 16.73, 9.62], [0.0, 12.2, 11.77], [2.16, 13.73, 11.71], [2.15, 15.22, 13.89], [-0.0, 16.74, 13.89], [-4.3, 12.18, 16.04], [2.15, 13.7, 16.04], [2.15, 15.22, 18.19], [-4.3, 10.65, 18.19], [0.0, 12.18, 20.34], [2.15, 13.7, 20.34], [2.15, 15.22, 22.5], [-0.0, 16.74, 22.5], [0.01, 12.17, 24.62], [2.15, 13.71, 24.65], [-6.49, 9.22, 26.75], [-0.01, 16.81, 26.92], [-0.09, 12.62, 28.41], [2.1, 13.91, 28.95], [4.31, 6.52, 7.92], [6.46, 7.81, 7.18], [-2.14, 3.03, 9.49], [4.31, 10.64, 9.62], [4.31, 6.11, 11.77], [6.46, 7.64, 11.71], [6.46, 9.13, 13.89], [4.3, 10.65, 13.89], [-0.0, 6.09, 16.04], [6.46, 7.61, 16.04], [6.46, 9.13, 18.19], [-0.0, 4.57, 18.19], [4.3, 6.09, 20.34], [6.46, 7.61, 20.34], [6.46, 9.13, 22.5], [4.3, 10.65, 22.5], [4.26, 6.13, 24.58], [6.43, 7.63, 24.64], [6.38, 9.17, 26.78], [4.28, 10.74, 26.96], [4.21, 6.36, 28.29], [6.39, 7.63, 28.86], [-3.96, 13.47, 48.82], [2.73, 6.25, 48.63], [2.48, 4.08, 48.75], [7.25, 7.75, 48.6], [4.68, 3.44, 48.45], [0.37, 0.41, 48.42], [-6.36, 11.45, 48.56], [-1.77, 6.0, 48.24], [-1.96, 12.86, 48.27], [4.73, 5.75, 48.21], [-5.14, 12.74, 47.1], [-0.67, 17.67, 46.86], [1.67, 6.0, 46.8], [1.33, 1.45, 46.82], [1.73, 3.67, 46.71], [-2.55, 9.8, 46.79], [-0.46, 4.03, 46.56], [3.88, 2.79, 46.52], [-3.1, 11.97, 46.56], [-0.58, 6.32, 46.46], [-3.89, 8.93, 45.14], [-8.06, 12.42, 45.03], [-5.81, 11.84, 45.07], [-2.07, 14.87, 44.87], [-1.76, 12.62, 44.8], [2.56, 6.54, 44.79], [7.18, 7.33, 44.75], [2.31, 4.28, 44.57], [4.56, 3.69, 44.57], [0.4, 7.22, 44.48], [-2.96, 9.78, 43.19], [-0.41, 4.16, 43.1], [1.19, 1.1, 43.09], [-3.03, 12.1, 43.02], [-5.26, 12.43, 42.94], [-0.94, 6.35, 42.94], [-4.83, 14.64, 42.86], [-5.18, 10.11, 42.79], [5.79, 4.54, 42.77], [1.61, 3.3, 42.69], [0.33, 16.47, 41.34], [-1.63, 3.3, 41.26], [-1.83, 10.11, 41.24], [2.68, 4.54, 41.11], [0.4, 0.45, 41.02], [4.7, 3.5, 41.02], [-1.88, 14.63, 40.93], [-5.97, 12.11, 40.79], [-6.18, 9.78, 40.77], [0.48, 2.7, 40.7], [-0.81, 6.74, 39.35], [-4.99, 14.63, 39.26], [-2.63, 12.1, 39.24], [5.63, 4.53, 39.18], [-2.55, 9.78, 39.1], [1.74, 3.69, 39.1], [-4.77, 10.12, 39.01], [8.23, 5.89, 38.95], [1.21, 5.88, 38.94], [-4.85, 12.43, 38.85], [0.39, 2.83, 37.5], [-3.76, 15.48, 37.42], [-1.49, 5.77, 37.41], [-6.36, 11.84, 37.26], [2.55, 6.54, 37.18], [-1.75, 12.63, 37.18], [2.86, 4.29, 37.1], [-2.01, 10.35, 36.95], [0.26, 0.64, 36.93], [-3.9, 13.3, 36.86], [1.32, 3.67, 35.53], [-4.7, 10.24, 35.48], [5.51, 4.18, 35.48], [1.23, 6.02, 35.41], [-0.96, 6.34, 35.3], [-5.25, 12.43, 35.31], [-0.53, 17.66, 35.24], [-0.9, 3.98, 35.13], [1.46, 1.45, 35.15], [-2.69, 9.38, 35.06], [-3.95, 13.39, 33.68], [2.68, 6.36, 33.67], [2.53, 4.06, 33.72], [7.05, 7.48, 33.42], [4.68, 3.52, 33.4], [0.45, 0.37, 33.39], [-6.15, 11.58, 33.37], [-1.72, 5.97, 33.21], [-1.83, 12.86, 33.24], [4.8, 5.75, 33.05], [-5.19, 12.98, 31.85], [-0.68, 17.65, 31.12], [1.62, 5.98, 31.82], [1.41, 1.66, 32.07], [1.77, 3.71, 31.59], [-2.55, 9.71, 31.58], [-0.45, 4.15, 31.51], [3.89, 2.93, 31.5], [-3.75, 11.5, 30.85], [-0.43, 6.37, 31.51], [4.64, 10.43, 48.82], [-5.88, 9.29, 48.63], [2.48, 13.21, 48.75], [-1.36, 10.79, 48.6], [-3.93, 6.48, 48.45], [0.37, 9.55, 48.42], [2.25, 8.4, 48.56], [-1.77, 15.13, 48.24], [-1.96, 3.73, 48.27], [-3.88, 8.8, 48.21], [3.47, 9.7, 47.1], [-0.67, 8.54, 46.86], [1.67, 15.13, 46.8], [1.33, 10.58, 46.82], [1.73, 12.8, 46.71], [6.06, 6.75, 46.79], [-0.46, 13.16, 46.56], [3.88, 11.93, 46.52], [5.51, 8.92, 46.56], [-0.58, 15.45, 46.46], [4.72, 5.88, 45.14], [0.55, 9.38, 45.03], [2.8, 8.79, 45.07], [-2.07, 5.74, 44.87], [-1.76, 3.49, 44.8], [-6.05, 9.58, 44.79], [-1.43, 10.38, 44.75], [2.31, 13.41, 44.57], [-4.04, 6.73, 44.57], [0.4, 16.36, 44.48], [5.65, 6.74, 43.19], [-0.41, 13.29, 43.1], [1.19, 10.23, 43.09], [5.58, 9.05, 43.02], [3.35, 9.39, 42.94], [-0.94, 15.48, 42.94], [3.78, 11.59, 42.86], [3.43, 7.07, 42.79], [-2.82, 7.58, 42.77], [1.61, 12.43, 42.69], [0.33, 7.34, 41.34], [-1.63, 12.43, 41.26], [6.78, 7.06, 41.24], [2.68, 13.67, 41.11], [0.4, 9.58, 41.02], [-3.9, 6.54, 41.02], [-1.88, 5.5, 40.93], [2.63, 9.06, 40.79], [2.43, 6.74, 40.77], [0.48, 11.83, 40.7], [-0.81, 15.87, 39.35], [3.62, 11.59, 39.26], [5.98, 9.06, 39.24], [-2.98, 7.57, 39.18], [6.06, 6.74, 39.1], [1.74, 12.82, 39.1], [3.84, 7.07, 39.01], [-0.38, 8.94, 38.95], [1.21, 15.01, 38.94], [3.76, 9.39, 38.85], [0.39, 11.96, 37.5], [-3.76, 6.35, 37.42], [-1.49, 14.9, 37.41], [2.25, 8.79, 37.26], [-6.06, 9.59, 37.18], [-1.75, 3.5, 37.18], [2.86, 13.42, 37.1], [6.6, 7.31, 36.95], [0.26, 9.77, 36.93], [4.71, 10.25, 36.86], [1.37, 12.81, 35.56], [3.91, 7.22, 35.47], [-3.14, 7.21, 35.42], [1.26, 15.14, 35.42], [-0.94, 15.5, 35.32], [3.34, 9.41, 35.3], [-0.57, 8.55, 35.24], [-0.86, 13.16, 35.15], [1.46, 10.63, 35.18], [5.92, 6.34, 35.07], [4.52, 10.45, 33.68], [-5.94, 9.4, 33.67], [2.56, 13.15, 33.69], [-1.75, 10.67, 33.41], [-3.88, 6.54, 33.36], [0.39, 9.61, 33.38], [2.37, 8.54, 33.38], [-1.67, 15.23, 33.16], [-1.89, 3.65, 33.06], [-3.84, 8.79, 32.98], [3.4, 9.78, 31.83], [-0.81, 8.48, 31.95], [1.39, 15.16, 31.99], [1.42, 10.77, 31.87], [1.7, 12.87, 31.67], [6.04, 6.77, 31.62], [-0.48, 13.12, 31.6], [3.96, 11.95, 31.19], [5.26, 8.71, 31.66], [-0.56, 15.35, 31.31]], "relaxed_positions_A": [[-4.3, 6.52, 7.92], [-2.15, 7.81, 7.18], [-2.14, 9.12, 9.49], [-4.3, 10.64, 9.62], [-4.3, 6.11, 11.77], [-2.15, 7.64, 11.71], [-2.15, 9.13, 13.89], [-4.3, 10.65, 13.89], [0.0, 12.18, 16.04], [-2.15, 7.61, 16.04], [-2.15, 9.13, 18.19], [0.0, 10.65, 18.19], [4.3, 12.18, 20.34], [-2.15, 7.61, 20.34], [-2.15, 9.13, 22.5], [-4.3, 10.65, 22.5], [4.28, 12.16, 24.69], [-2.16, 7.59, 24.65], [-2.19, 9.1, 26.81], [-4.3, 10.65, 26.81], [-4.37, 6.32, 29.1], [-2.13, 7.71, 29.08], [-4.3, 12.61, 7.92], [-2.15, 13.9, 7.18], [-2.14, 15.21, 9.49], [4.31, 4.55, 9.62], [-4.3, 12.2, 11.77], [-2.15, 13.73, 11.71], [-2.15, 15.22, 13.89], [4.3, 4.57, 13.89], [0.0, 18.26, 16.04], [-2.15, 13.7, 16.04], [-2.15, 15.22, 18.19], [0.0, 16.74, 18.19], [-4.3, 12.18, 20.34], [-2.15, 13.7, 20.34], [-2.15, 15.22, 22.5], [4.3, 4.57, 22.5], [-4.29, 12.17, 24.65], [-2.14, 13.69, 24.62], [-2.12, 15.29, 26.7], [4.22, 4.47, 26.62], [-4.15, 12.31, 28.84], [-2.26, 14.12, 29.0], [0.0, 0.43, 7.92], [2.16, 1.72, 7.18], [2.16, 3.03, 9.49], [0.01, 4.55, 9.62], [0.0, 0.02, 11.77], [2.16, 1.55, 11.71], [2.15, 3.04, 13.89], [0.0, 4.57, 13.89], [4.3, 6.09, 16.04], [-6.46, 13.7, 16.04], [2.15, 3.04, 18.19], [4.3, 4.57, 18.19], [0.0, 0.0, 20.34], [-6.46, 13.7, 20.34], [2.15, 3.04, 22.5], [0.0, 4.57, 22.5], [8.58, 6.06, 24.69], [-6.47, 13.64, 24.58], [2.16, 2.83, 26.81], [0.03, 4.45, 26.65], [-0.07, 0.21, 29.1], [2.16, 1.59, 29.09], [0.0, 6.52, 7.92], [2.16, 7.81, 7.18], [2.16, 9.12, 9.49], [0.01, 10.64, 9.62], [0.0, 6.11, 11.77], [2.16, 7.64, 11.71], [2.15, 9.13, 13.89], [0.0, 10.65, 13.89], [4.3, 12.18, 16.04], [2.15, 7.61, 16.04], [2.15, 9.13, 18.19], [4.3, 10.65, 18.19], [0.0, 6.09, 20.34], [2.15, 7.61, 20.34], [2.15, 9.13, 22.5], [0.0, 10.65, 22.5], [0.02, 6.12, 24.58], [2.13, 7.7, 24.7], [2.15, 9.2, 26.92], [-0.06, 10.67, 26.89], [0.05, 6.48, 28.21], [2.15, 7.73, 29.16], [0.0, 12.61, 7.92], [2.16, 13.9, 7.18], [-6.45, 9.12, 9.49], [0.01, 16.73, 9.62], [0.0, 12.2, 11.77], [2.16, 13.73, 11.71], [2.15, 15.22, 13.89], [0.0, 16.74, 13.89], [-4.3, 12.18, 16.04], [2.15, 13.7, 16.04], [2.15, 15.22, 18.19], [-4.3, 10.65, 18.19], [0.0, 12.18, 20.34], [2.15, 13.7, 20.34], [2.15, 15.22, 22.5], [0.0, 16.74, 22.5], [-0.01, 12.15, 24.67], [2.14, 13.7, 24.63], [-6.52, 9.2, 26.73], [-0.01, 16.83, 26.91], [-0.15, 12.68, 28.62], [2.1, 13.97, 28.97], [4.31, 6.52, 7.92], [6.46, 7.81, 7.18], [-2.14, 3.03, 9.49], [4.31, 10.64, 9.62], [4.31, 6.11, 11.77], [6.46, 7.64, 11.71], [6.46, 9.13, 13.89], [4.3, 10.65, 13.89], [0.0, 6.09, 16.04], [6.46, 7.61, 16.04], [6.46, 9.13, 18.19], [0.0, 4.57, 18.19], [4.3, 6.09, 20.34], [6.46, 7.61, 20.34], [6.46, 9.13, 22.5], [4.3, 10.65, 22.5], [4.24, 6.14, 24.58], [6.43, 7.61, 24.62], [6.36, 9.18, 26.73], [4.27, 10.76, 26.96], [4.24, 6.43, 28.27], [6.36, 7.77, 28.9], [-3.95, 13.46, 48.96], [2.75, 6.23, 48.78], [2.5, 4.07, 48.89], [7.27, 7.73, 48.74], [4.69, 3.43, 48.59], [0.38, 0.4, 48.56], [-6.34, 11.44, 48.7], [-1.75, 5.99, 48.39], [-1.94, 12.85, 48.41], [4.74, 5.74, 48.35], [-5.12, 12.73, 47.24], [-0.65, 17.66, 47.0], [1.68, 5.99, 46.95], [1.35, 1.44, 46.97], [1.75, 3.66, 46.85], [-2.54, 9.79, 46.93], [-0.44, 4.02, 46.71], [3.9, 2.78, 46.67], [-3.08, 11.95, 46.71], [-0.56, 6.31, 46.6], [-3.88, 8.91, 45.29], [-8.04, 12.41, 45.17], [-5.79, 11.83, 45.21], [-2.06, 14.86, 45.02], [-1.74, 12.61, 44.95], [2.58, 6.53, 44.94], [7.2, 7.32, 44.89], [2.33, 4.27, 44.71], [4.58, 3.68, 44.71], [0.42, 7.21, 44.62], [-2.94, 9.77, 43.33], [-0.39, 4.14, 43.24], [1.2, 1.09, 43.23], [-3.02, 12.08, 43.17], [-5.24, 12.42, 43.08], [-0.92, 6.34, 43.08], [-4.81, 14.62, 43.0], [-5.16, 10.1, 42.94], [5.8, 4.53, 42.92], [1.63, 3.29, 42.83], [0.34, 16.46, 41.48], [-1.61, 3.29, 41.41], [-1.82, 10.09, 41.39], [2.7, 4.52, 41.25], [0.42, 0.44, 41.16], [4.72, 3.48, 41.16], [-1.87, 14.62, 41.08], [-5.96, 12.09, 40.94], [-6.16, 9.77, 40.92], [0.49, 2.69, 40.84], [-0.8, 6.72, 39.49], [-4.97, 14.62, 39.4], [-2.61, 12.09, 39.39], [5.65, 4.52, 39.32], [-2.53, 9.77, 39.24], [1.75, 3.67, 39.24], [-4.76, 10.1, 39.16], [8.24, 5.88, 39.1], [1.23, 5.87, 39.08], [-4.83, 12.42, 38.99], [0.41, 2.81, 37.64], [-3.75, 15.47, 37.57], [-1.48, 5.76, 37.55], [-6.35, 11.82, 37.41], [2.57, 6.53, 37.32], [-1.74, 12.62, 37.32], [2.88, 4.28, 37.24], [-1.99, 10.34, 37.09], [0.28, 0.63, 37.07], [-3.88, 13.28, 37.0], [1.34, 3.66, 35.63], [-4.69, 10.24, 35.59], [5.51, 4.16, 35.57], [1.26, 5.99, 35.51], [-0.96, 6.31, 35.39], [-5.22, 12.42, 35.41], [-0.52, 17.65, 35.36], [-0.9, 3.94, 35.23], [1.47, 1.42, 35.23], [-2.68, 9.38, 35.13], [-3.9, 13.35, 33.74], [2.67, 6.34, 33.74], [2.5, 4.01, 33.75], [7.05, 7.42, 33.47], [4.68, 3.49, 33.48], [0.48, 0.33, 33.46], [-6.1, 11.57, 33.44], [-1.67, 5.95, 33.27], [-1.77, 12.86, 33.25], [4.79, 5.72, 33.15], [-5.15, 12.93, 31.88], [-0.66, 17.68, 31.07], [1.63, 5.99, 31.83], [1.43, 1.63, 32.09], [1.79, 3.7, 31.57], [-2.56, 9.7, 31.58], [-0.45, 4.11, 31.51], [3.95, 2.9, 31.52], [-3.76, 11.48, 30.76], [-0.43, 6.36, 31.49], [4.66, 10.41, 48.96], [-5.86, 9.28, 48.78], [2.5, 13.2, 48.89], [-1.34, 10.78, 48.74], [-3.92, 6.47, 48.59], [0.38, 9.53, 48.56], [2.27, 8.39, 48.7], [-1.75, 15.12, 48.39], [-1.94, 3.72, 48.41], [-3.87, 8.78, 48.35], [3.49, 9.69, 47.24], [-0.65, 8.52, 47.0], [1.68, 15.12, 46.95], [1.35, 10.57, 46.97], [1.75, 12.79, 46.85], [6.07, 6.74, 46.93], [-0.44, 13.15, 46.71], [3.9, 11.91, 46.67], [5.53, 8.91, 46.71], [-0.56, 15.44, 46.6], [4.73, 5.87, 45.29], [0.56, 9.37, 45.17], [2.82, 8.78, 45.21], [-2.06, 5.73, 45.02], [-1.74, 3.48, 44.95], [-6.03, 9.57, 44.94], [-1.41, 10.36, 44.89], [2.33, 13.4, 44.71], [-4.03, 6.72, 44.71], [0.42, 16.34, 44.62], [5.67, 6.72, 43.33], [-0.39, 13.28, 43.24], [1.2, 10.22, 43.23], [5.59, 9.04, 43.17], [3.37, 9.37, 43.08], [-0.92, 15.47, 43.08], [3.8, 11.58, 43.0], [3.45, 7.05, 42.94], [-2.81, 7.57, 42.92], [1.63, 12.42, 42.83], [0.34, 7.32, 41.48], [-1.61, 12.42, 41.41], [6.79, 7.05, 41.39], [2.7, 13.66, 41.25], [0.42, 9.57, 41.16], [-3.89, 6.53, 41.16], [-1.87, 5.49, 41.08], [2.65, 9.05, 40.94], [2.45, 6.73, 40.92], [0.49, 11.82, 40.84], [-0.8, 15.85, 39.49], [3.64, 11.57, 39.4], [6.0, 9.05, 39.39], [-2.96, 7.56, 39.32], [6.07, 6.73, 39.24], [1.75, 12.81, 39.24], [3.85, 7.06, 39.16], [-0.37, 8.93, 39.1], [1.23, 15.0, 39.08], [3.78, 9.38, 38.99], [0.41, 11.95, 37.64], [-3.75, 6.34, 37.57], [-1.48, 14.89, 37.55], [2.26, 8.78, 37.41], [-6.04, 9.57, 37.32], [-1.74, 3.48, 37.32], [2.88, 13.41, 37.24], [6.62, 7.3, 37.09], [0.28, 9.76, 37.07], [4.73, 10.24, 37.0], [1.39, 12.8, 35.67], [3.91, 7.22, 35.57], [-3.15, 7.19, 35.49], [1.28, 15.13, 35.52], [-0.94, 15.48, 35.41], [3.37, 9.41, 35.39], [-0.55, 8.54, 35.34], [-0.84, 13.12, 35.22], [1.48, 10.61, 35.28], [5.93, 6.34, 35.17], [4.55, 10.41, 33.71], [-5.93, 9.38, 33.76], [2.56, 13.12, 33.74], [-1.76, 10.66, 33.44], [-3.85, 6.52, 33.4], [0.4, 9.6, 33.44], [2.39, 8.55, 33.44], [-1.63, 15.25, 33.2], [-1.86, 3.61, 33.11], [-3.84, 8.79, 33.04], [3.42, 9.75, 31.84], [-0.81, 8.46, 32.0], [1.37, 15.17, 32.05], [1.41, 10.76, 31.89], [1.74, 12.88, 31.67], [6.04, 6.7, 31.66], [-0.48, 13.1, 31.49], [3.98, 11.95, 31.19], [5.3, 8.67, 31.69], [-0.56, 15.4, 31.29]], "largest_force_eV_per_A": 0.051}, "notes_on_the_results": {"warnings": ["r²SCAN all but closes InAs's gap, so its edges are less sure."]}, "run_times": ["structure search with the learned potential PET-MAD and D3 (332 atoms): 1,126 s on 16 vCPUs (AMD EPYC).", "r²SCAN+rVV10 potentials and edges of a bulk crystal in our DFT code (2 atoms): 4 s on 16 vCPUs (AMD EPYC).", "HSE06 band edges of a bulk crystal in our DFT code (2 atoms): 6 s on 16 vCPUs (AMD EPYC).", "r²SCAN+rVV10 potentials and edges of a bulk crystal in our DFT code (40 atoms): 15 s on 16 vCPUs (AMD EPYC).", "HSE06 band edges of a bulk crystal in our DFT code (40 atoms): 206 s on 60 vCPUs (AMD EPYC).", "r²SCAN+rVV10 relaxation of a slab in our DFT code, 2 runs (332 atoms): 9,737 to 25,759 s each on 60 vCPUs (AMD EPYC, Intel Xeon).", "r²SCAN+rVV10 single point of a slab in our DFT code, 2 runs (332 atoms): 3,395 to 8,592 s each on 60 vCPUs (AMD EPYC, Intel Xeon).", "r²SCAN+rVV10 relaxation of a slab in our DFT code (132 atoms): 253 s on 16 vCPUs (AMD EPYC).", "r²SCAN+rVV10 single point of a slab in our DFT code (132 atoms): 450 s on 16 vCPUs (Intel Xeon).", "r²SCAN+rVV10 relaxation of a slab in our DFT code, 2 runs (200 atoms): 1,016 to 2,391 s each on 16 vCPUs (AMD EPYC, Intel Xeon).", "r²SCAN+rVV10 single point of a slab in our DFT code, 2 runs (200 atoms): 464 to 634 s each on 16 vCPUs (AMD EPYC)."]}